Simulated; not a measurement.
{"formula": "NaReO2F2", "space_group": "Cmcm", "property": "plasma frequency and Fermi velocity", "method": {"name": "r²SCAN", "program": "The DFT code and BoltzTraP2 26.3.1", "known_error": "In our tests on 28 metals, its plasma frequencies missed the measured ones by 13% in the median and were mostly too high, most of all in the magnets Fe and FeSn, at 1.7 and 2.6 times the measured."}, "notes": ["BoltzTraP2 interpolated the bands from 1567 irreducible k-points. The sums over the Fermi surface are at 300 K, without spin–orbit coupling. The plasma frequency is Drude's, unscreened. All electrons are taken to have one mean free path λ, which isn't calculated. Correlations that make electrons heavier are left out.", "These are the figures of the magnetic order that is given, and can change much with that order.", "The remaining notes are on the crystal's structure and ground state.", "Without a U, r²SCAN can turn an insulating oxide or halide with moments into a metal.", "r²SCAN can give a metal moments that are too large, or that the real one lacks, and can choose the wrong order."], "caution": "Some of these results are doubtful; see the notes after them.", "structure": {"cell": {"a": 3.742, "b": 15.623, "c": 5.47}, "sites": [["Na", "4c", 0, 0.3012, 0.25], ["Re", "4c", 0, 0.0788, 0.25], ["O", "4a", 0, 0, 0], ["O", "4c", 0, 0.5883, 0.25], ["F", "8f", 0, 0.1766, 0.0055]], "relaxed_in": "r²SCAN", "starting_structure": "a guess, made by putting other elements into another crystal's structure, and relaxing or resizing it with learned potentials"}, "values": {"plasma_frequency_eV": 3.48, "rms_fermi_velocity_1e5_m_per_s": 5.52, "resistivity_times_mean_free_path_1e-16_ohm_m2": 24.7, "lowest_plasma_frequency_eV": 0.08, "highest_plasma_frequency_eV": 5.26, "resistivity_times_mean_free_path_along_best_axis_1e-16_ohm_m2": 13.9, "resistivity_times_mean_free_path_along_worst_axis_1e-16_ohm_m2": null}, "ground_state": {"method": "r²SCAN", "program": "dft", "energy_above_hull_meV_per_atom": 0, "magnetic_order": "antiferromagnetic"}, "notes_on_the_results": {"notes": ["The plasma frequency is 5.26 eV along a, 2.97 along c and 0.08 along b, with a root mean square of 3.48. On their own k-mesh, these sums have 0.20 states per eV and atom at the Fermi level.", "The resistivity times λ is 13.9 × 10⁻¹⁶ Ω m² along a, 20.3 along c and 26000 along b, with a harmonic mean of 24.7. A product of over 999 isn't given as a value, since it is only rough, and the k-mesh's noise can make it far too low.", "A plasma frequency under 0.2 eV may be mostly the k-mesh's noise."]}, "run_times": {"this_property": ["r²SCAN single point with band energies, 8 runs (12 atoms, 560 k-points, spin-polarised): from 45 s (bands at 96 k-points) to 1.9 min (bands at 783 k-points) on 16 vCPUs (Intel Xeon), summing to 10 min.", "BoltzTraP2, band interpolation and Boltzmann transport, 4 runs (12 atoms, 10 bands): from 6 s (96 irreducible k-points) to 16 s (1,567 irreducible k-points) on 4 vCPUs (Intel Xeon), summing to 38 s.", "Together these used 2.8 vCPU-hours."]}}